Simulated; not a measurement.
{"formula": "Ba2IrO4", "space_group": "I4_1/acd", "property": "orbital make-up of the electronic states", "method": {"name": "r²SCAN, with Löwdin's projections of the states", "program": "our DFT code", "known_error": "In our tests on 61 crystals, our DFT code and VASP agreed within 0.05 eV on a centre and 1 point on a share nine times in ten, but another choice of orbitals often changes a share by 10 to 60% of itself, and typically moves a centre by 0.1 eV, or by 0.3 for an early metal's d and 0.7 for a metal's p."}, "notes": ["Our DFT code projects the states on free atoms' orbitals, made orthogonal by Löwdin's method, and our own script averages over energy, so counts and shares are approximate.", "A shell's centre is the mean energy of the middle 80% of its filled states, over all its element's atoms, and its marks are the means around their 10% and 90% points. Its count includes its share of the bonds, so a formally empty shell has one too.", "What a shell has below the lowest energy that is counted, as in the 2s bands of N, O and F, is left out, so its count can be short.", "Energies are from the Fermi level, and states are counted down to −12 eV, or −17 for Ba 5p. A shell may have gaps between its marks, so its centre is a mean and needn't be a level. Weight in a distant band can pull a mark far out, and the centre too.", "Densities of states are of both spins, and are converged to about 5%, except beside narrow peaks and in dips. Those at the Fermi level are averaged over about 0.1 eV, so beside a steep edge they take in its tail.", "The rest of the states lies in shells that aren't named, such as most elements' outer s, or in no orbital, as between the atoms. Most metals' empty p shells aren't projected on, so their neighbours' counts and shares take in part of that weight.", "The empty d shell of Ba is projected on for the shares, and not for the counts.", "The d shell of Ba is wide enough to take in part of the neighbours' states, so its weight at the Fermi level can be too high.", "These states are calculated without spin–orbit coupling, which would split Ba 5p and Ir 5d.", "The remaining notes are on the crystal's structure and ground state.", "Without a U, r²SCAN can turn an insulating oxide or halide with moments into a metal.", "The magnetic orders were compared without spin–orbit coupling, which is strong on Ir, and can change which is lowest.", "r²SCAN can give a metal moments that are too large, or that the real one lacks, and can choose the wrong order."], "caution": "The crystal's structure or ground state is in some doubt; see the notes after the results.", "structure": {"origin_choice": 2, "cell": {"a": 5.668, "c": 26.893}, "sites": [["Ba", "16d", 0, 0.25, 0.052], ["Ir", "8a", 0, 0.25, 0.375], ["O", "16d", 0, 0.25, 0.2983], ["O", "16f", 0.226, 0.476, 0.125]], "relaxed_in": "r²SCAN", "starting_structure": "a guess, made by putting other elements into another crystal's structure, and relaxing or resizing it with learned potentials"}, "values": {"filled_shells": {"Ba 5p": {"electrons_per_atom": 5.9, "centre_eV": -12.1, "lower_mark_eV": -12.5, "upper_mark_eV": -10.7}, "Ir 5d": {"electrons_per_atom": 6.7, "centre_eV": -3.69, "lower_mark_eV": -6.9, "upper_mark_eV": -0.4}, "O 2p": {"electrons_per_atom": 5.1, "centre_eV": -3.59, "lower_mark_eV": -6.4, "upper_mark_eV": -1.4}}, "states_at_the_fermi_level_per_eV_per_atom": 0.33, "mean_states_per_eV_per_atom_in_ranges_from_the_fermi_level": {"−1.5 to 0 eV": 0.44, "−0.3 to 0 eV": 0.41, "0 to 0.3 eV": 0.31, "0 to 1.5 eV": 0.16}, "shares_at_the_fermi_level_percent": {"Ir 5d": 55, "O 2p": 38, "Ba 5d": 4, "the rest": 3}, "states_at_the_fermi_level_per_eV_per_atom_of_its_element": {"Ba 5d": 0.047, "Ir 5d": 1.27, "O 2p": 0.22}}, "ground_state": {"method": "r²SCAN", "program": "our DFT code", "energy_above_hull_meV_per_atom": 12, "magnetic_order": "ferromagnetic", "kind_of_order_is_decided_in_this_method": false}, "notes_on_the_results": {"notes": ["Within 1.5 eV of the Fermi level the density of states, per eV and atom and averaged over about 0.1 eV, is highest (0.76) at −0.60 eV. It stays above half of that from −1.18 to −0.08 eV. Within 1.5 eV of the Fermi level it is lowest (0.050) at +0.80 eV.", "The remaining notes are on the crystal's structure and ground state.", "The magnetic order is undecided, since the lowest states are too close to rank with confidence.", "Spin–orbit coupling takes the ground state's largest spin moment from 0.46 to 0.29 μB."]}, "run_times": {"this_property": ["Our DFT code, r²SCAN single point with density of states, 2 runs (28 atoms, 7×7×7 k-mesh, 12×12×12 k-mesh for the density of states, spin-polarised): 3.7 to 6.1 min each on 16 vCPUs.", "Of these, the runs added for the analysis of the shells (methods run: r²SCAN) used 60 vCPU-minutes.", "Of these, the runs added for the analysis of the Fermi level (methods run: r²SCAN) used 98 vCPU-minutes.", "A calculation may also rest on runs that weren't added for it."]}}